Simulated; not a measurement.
{"subject": "Segregation of Bi to the Σ7 (111) twist boundary of Cu (fcc)", "series": ["Guests at the Σ7 (111) twist boundary of Cu (fcc), in which the guest changes", "Bi at the grain boundaries of Cu (fcc), in which the boundary changes", "Bi at the Σ7 (111) twist boundary of fcc metals, in which the host changes"], "method": "Plane-wave PAW r²SCAN, at a cutoff of 450 eV, with no spin–orbit coupling, zero-point energy or entropy. The periodic cell has 273 sites and one guest for every 1.16 nm² of the boundary, 11.6 Å from its images. Its size is fixed, and its second boundary, whose atoms are held, is 14.6 Å away. The learned potential PET-MAD proposed forms at the boundary from 43 starts. r²SCAN relaxed 12 of those forms, mostly the likeliest to be lowest. The perfect crystal, in a cell of 108 sites, was searched likewise. The starts had the guest both on sites and in holes, and an atom that it replaces goes to the perfect crystal. The boundary has more symmetry than the whole cell, so some of the forms that were relaxed may be near copies. Only the lowest of any that match is listed. A guest beside a vacancy wasn't tried, and a large one may lie lower there. Relaxations ran to 0.015 eV/Å, looser than the program's default, on 4 k-points with a Gaussian smearing of 0.25 eV. Each energy is a single point on 20 k-points, at a smearing of 0.15 eV, with a search for lower electronic states, extrapolated to no smearing. In those the program solves a few k-points and interpolates to the rest, which isn't its default, and the search's trials take a coarser mesh. The other cells' meshes are about as dense. The other methods are such single points on r²SCAN's lowest structures, scaled to their own volume of Cu: PBEsol (360 eV, lengths × 0.9964) and RPBE (360 eV, lengths × 1.0269). Neighbours are an element's atoms up to 1.25 times as far as its nearest. A segregation energy is a form's energy less that of the guest's lowest form in the perfect crystal, so a negative one means that the boundary binds it. Whether the guest would dissolve or precipitate isn't tested.", "known_errors": "In our tests on 14 cases in metals, twice the area moved the lowest segregation energy by 0.04 eV on average (6% of the mean size, and at most 0.20 eV), and the change in the work of separation by 0.05 eV on average (5% of the mean size, and at most 0.39 eV). Harder searches on other potentials found a form over 0.05 eV lower, in the bulk or at the boundary, in none of 40 random cases, and on the faces in 1 of 40.", "lab_check": "This sort missed its lab check, of segregation energies in metals. Differences between guests' enthalpies in one metal were off by 0.43 eV, or 139% of their measured size. The median of three of our higher-energy boundaries stood for a polycrystal. Ours is the lowest site's energy at 0 K, while a measurement is made hot, and averages over many sites.", "clean_boundary": {"method": "r²SCAN", "crystal": "fcc", "sigma": 7, "disorientation_deg": 38.21, "energy_J_m2": 0.41, "excess_volume_A": 0.11, "work_of_separation_J_m2": 2.73, "roomiest_hole_radius_A": 1.83, "roomiest_hole_radius_in_the_bulk_A": 1.79, "repeat_in_coincidence_cells": 1, "found_by": "A search of 3,445 trials on interatomic potentials, ranked by the learned PET-MAD, varied the grains' slide, the boundary's number of atoms and its repeat, at the crystal's composition. r²SCAN relaxed the lowest candidates, and this is the lowest of those that ended soundly, or the simplest that ties with it. Another form lies within 3% of its energy."}, "in_the_perfect_crystal": [{"form": "in place of Cu", "r²SCAN": {"site_without_the_guest": {"neighbours": "12 Cu at a mean 2.53 Å", "Voronoi_volume_A3": 11.4}, "guest_to_neighbours_A": {"Cu": [2.67, 2.67, 2.67, 2.67, 2.67, 2.67, 2.67, 2.67, 2.67, 2.67, 2.67, 2.67]}, "guest_Voronoi_volume_A3": 13.4, "largest_move_of_the_host_A": 0.14, "guest_Bader_charge_e": 0.14}}], "at_the_boundary": [{"form": "in place of Cu, 1.1 Å from the plane (the roomiest site)", "r²SCAN": {"site_without_the_guest": {"neighbours": "10 Cu at a mean 2.51 Å", "Voronoi_volume_A3": 11.9}, "guest_to_neighbours_A": {"Cu": [2.5, 2.66, 2.67, 2.69, 2.69, 2.69, 2.7, 2.7, 2.7, 2.72, 3.08]}, "guest_Voronoi_volume_A3": 14.3, "largest_move_of_the_host_A": 0.31, "guest_Bader_charge_e": 0.18, "segregation_energy_eV": -0.53}}, {"form": "in place of Cu, 1.1 Å from the plane", "r²SCAN": {"site_without_the_guest": {"neighbours": "11 Cu at a mean 2.54 Å", "Voronoi_volume_A3": 11.8}, "guest_to_neighbours_A": {"Cu": [2.5, 2.65, 2.68, 2.68, 2.69, 2.69, 2.7, 2.71, 2.71, 2.73, 3.01, 3.07]}, "guest_Voronoi_volume_A3": 14.2, "largest_move_of_the_host_A": 0.31, "guest_Bader_charge_e": 0.17, "segregation_energy_eV": -0.5}}, {"form": "in place of Cu, 1.1 Å from the plane", "r²SCAN": {"site_without_the_guest": {"neighbours": "11 Cu at a mean 2.54 Å", "Voronoi_volume_A3": 11.8}, "guest_to_neighbours_A": {"Cu": [2.5, 2.65, 2.66, 2.69, 2.69, 2.7, 2.7, 2.71, 2.72, 2.72, 2.98]}, "guest_Voronoi_volume_A3": 14.2, "largest_move_of_the_host_A": 0.33, "guest_Bader_charge_e": 0.17, "segregation_energy_eV": -0.49}}, {"form": "in place of Cu, 3.1 Å from the plane (the tightest site)", "r²SCAN": {"site_without_the_guest": {"neighbours": "12 Cu at a mean 2.53 Å", "Voronoi_volume_A3": 11.4}, "guest_to_neighbours_A": {"Cu": [2.65, 2.65, 2.66, 2.66, 2.66, 2.66, 2.67, 2.67, 2.68, 2.69, 2.69, 2.69]}, "guest_Voronoi_volume_A3": 13.4, "largest_move_of_the_host_A": 0.19, "guest_Bader_charge_e": 0.13, "segregation_energy_eV": -0.04}}], "lowest_form": {"segregation_energy_eV": {"r²SCAN": -0.53, "PBEsol": -0.54, "RPBE": -0.45}, "agreement": "The methods agree on the sign. In r²SCAN, PBEsol and RPBE the boundary binds the guest. They span 0.09 eV, or 17% of the largest."}, "cohesion": {"method": "The cell is parted at the weakest cut that was found for the clean boundary (others may be as weak) by 13 Å of vacuum, with a dipole correction, and relaxed. The change in the work of separation is the guest's energy on the faces less that in its lowest form at the boundary (Rice and Wang's measure), so a positive one strengthens it and a negative one embrittles it. This is ideal brittle parting, with no plasticity, and it matters only as far as the guest gathers there. r²SCAN relaxed 3 of the potential's forms on the faces.", "lab_check": "This sort passed its lab check, of the sign of a guest's effect on cohesion in metals. Most of those measurements are loose, and the size of the change is unchecked.", "with_the_guest_in_its_lowest_form_on_or_just_under_either_face": {"form": "in place of Cu, 1.0 Å beyond the outermost plane of a face", "r²SCAN": {"site_without_the_guest": {"neighbours": "9 Cu at a mean 2.52 Å"}, "guest_off_that_site_A": 0.99, "guest_to_neighbours_A": {"Cu": [2.75, 2.75, 2.75, 2.75, 2.75, 2.75, 3.32, 3.33, 3.33]}, "largest_move_of_the_host_A": 0.08, "guest_Bader_charge_e": 0.08, "change_in_work_function_eV": -0.18, "segregation_energy_eV": -2.78}, "change_in_work_of_separation_eV_per_guest": {"r²SCAN": -2.25, "PBEsol": -2.07, "RPBE": -1.78}, "at_this_coverage": {"r²SCAN": {"J_m2": -0.31, "percent_of_the_clean_work": -11.4}}, "agreement": "The methods agree on the sign. In r²SCAN, PBEsol and RPBE it lowers the work of separation of the boundary. They span 0.47 eV, or 21% of the largest."}, "with_the_guest_left_where_that_cut_finds_it": "the same form"}, "structure": {"about": "The lowest form at the boundary, relaxed in r²SCAN, in Å, from the guest outwards. The boundary is normal to z.", "cell": [[10.034, 5.793, 0.0], [-10.034, 5.793, 0.0], [0.919, 1.847, 27.057]], "atoms": "Bi 0.00 0.00 0.00; Cu 0.00 -0.40 2.46; Cu -0.51 2.61 -0.04; Cu 2.04 1.73 -0.03; Cu -1.98 -1.82 -0.09; Cu -2.55 0.84 -0.07; Cu -0.99 1.15 -2.22; Cu 1.52 0.28 -2.21; Cu -0.48 -1.45 -2.23; Cu 0.54 -2.65 -0.06; Cu 2.56 -0.90 -0.04; Cu 0.51 2.15 2.15; Cu -1.88 1.35 2.19; Cu 2.41 0.47 2.13; Cu -2.43 -1.14 2.16; Cu 1.90 -2.03 2.09; Cu -0.54 -2.84 2.11; Cu -2.85 -0.56 -2.14; Cu 0.98 2.75 -2.14; Cu 1.93 -2.21 -2.14; Cu 1.52 4.10 -0.09; Cu -4.29 -0.84 -0.04; Cu 4.31 0.76 -0.11; Cu -2.83 3.35 -0.07; Cu 2.85 -3.35 -0.05; Cu -1.43 -4.17 -0.04; Cu -1.42 3.61 -2.15; Cu -3.36 1.96 -2.14; Cu -0.49 1.06 4.29; Cu 0.01 -3.90 -2.15; Cu -2.39 -3.08 -2.16; Cu 3.39 1.95 -2.14; Cu 3.86 -0.56 -2.16; Cu -1.42 -0.27 -4.23; Cu 0.98 -1.09 -4.23; Cu 0.50 1.39 -4.23; Cu -1.45 3.78 2.08; Cu 1.49 -0.64 4.28; Cu 2.82 2.96 2.10; Cu -1.01 -1.50 4.29; Cu -4.29 0.47 2.08; Cu 4.25 -1.14 2.12; Cu 1.91 1.84 4.20; Cu -0.93 4.99 -0.05; Cu -2.87 0.20 4.20; Cu -4.81 1.68 -0.03; Cu -2.84 -3.69 2.09; Cu 3.88 3.34 -0.05; Cu -3.89 -3.35 -0.06; Cu 1.47 -4.44 2.12; Cu -0.94 -2.77 -4.24; Cu -1.91 2.23 -4.23; Cu 0.95 -5.07 -0.09; Cu 2.91 0.57 -4.23; Cu 4.88 -1.71 -0.10; Cu 0.90 4.67 2.12; Cu 0.94 -3.09 4.18; Cu -3.87 2.94 2.08; Cu 4.81 1.34 2.13; Cu -0.02 3.52 4.18; Cu -2.41 2.70 4.19; Cu -4.78 -2.03 2.07; Cu -5.22 0.29 -2.13; Cu -4.75 -2.19 -2.14; Cu 0.50 5.21 -2.15; Cu 4.30 -3.04 -2.13; Cu 3.84 0.20 4.19; Cu -3.32 -1.92 -4.20; Cu -3.80 0.57 -4.20; Cu 1.45 -3.57 -4.21; Cu 0.02 3.86 -4.21; Cu 3.36 -1.92 -4.21; Cu 2.41 3.05 -4.21; Cu 3.35 -2.30 4.17; Cu -3.37 -2.31 4.17; Cu -1.45 -3.96 4.19; Cu 5.75 1.11 -2.18; Cu 0.02 0.02 -6.28; Cu 0.96 0.74 6.29; Cu -1.44 -0.09 6.29; Cu 2.36 4.32 4.19; Cu 0.48 -1.75 6.29; Cu 4.28 2.68 4.17; Cu -4.78 1.84 4.18; Cu -6.67 0.03 -0.14; Cu 6.71 0.04 -0.15; Cu -5.25 -0.64 4.17; Cu 6.23 -1.37 -2.17; Cu -2.85 -4.41 -4.23; Cu -0.45 -5.25 -4.22; Cu -4.30 3.05 -4.21; Cu -1.89 -1.63 -6.28; Cu -2.37 0.85 -6.28; Cu 0.50 -2.46 -6.28; Cu 5.28 -0.26 -4.23; Cu 2.41 -0.80 -6.28; Cu 4.81 2.23 -4.21; Cu -0.46 2.51 -6.28; Cu 1.93 1.68 -6.28; Cu -0.97 2.41 6.28; Cu -6.18 2.10 2.12; Cu 2.89 -0.92 6.28; Cu 6.67 -0.40 2.16; Cu -6.71 -0.40 2.17; Cu -1.94 -2.59 6.28; Cu -5.71 -1.09 -4.20; Cu 1.42 3.22 6.25; Cu 5.72 -1.47 4.18; Cu 3.34 1.56 6.25; Cu -3.35 1.57 6.25; Cu -3.83 -0.92 6.24; Cu 2.38 -3.40 6.24; Cu -0.01 -4.22 6.24; Cu 6.21 1.02 4.18; Cu -7.13 -1.38 -2.15; Cu -6.20 1.39 -4.20; Cu -4.28 -0.80 -6.26; Cu 2.89 -3.29 -6.27; Cu -1.41 -4.12 -6.28; Cu 1.45 4.16 -6.27; Cu -2.86 3.34 -6.28; Cu 4.32 0.86 -6.28; Cu -0.48 4.89 6.25; Cu -2.87 4.06 6.25; Cu -7.64 1.10 -2.15; Cu -3.80 -3.28 -6.27; Cu 0.98 -4.94 -6.27; Cu -4.76 1.68 -6.27; Cu 4.79 -1.63 -6.27; Cu 5.26 -0.10 6.25; Cu 4.78 -2.58 6.25; Cu -0.01 -0.38 8.34; Cu 3.81 4.05 6.24; Cu -7.17 1.02 4.19; Cu 8.15 0.27 -2.16; Cu -0.46 -1.35 -8.34; Cu 1.45 0.31 -8.33; Cu -0.94 1.15 -8.33; Cu -5.74 0.73 6.24; Cu 0.47 2.11 8.33; Cu -1.92 1.28 8.32; Cu 2.38 0.45 8.33; Cu -2.40 -1.21 8.33; Cu 1.91 -2.03 8.32; Cu 5.72 2.39 6.24; Cu -2.85 -0.52 -8.32; Cu 7.66 -1.09 -4.22; Cu -0.49 -2.86 8.33; Cu 1.93 -2.17 -8.33; Cu 0.98 2.79 -8.33; Cu -8.10 -0.27 -4.21; Cu -6.19 -2.45 -6.27; Cu -6.67 0.02 -6.27; Cu 8.13 -0.63 4.18; Cu -2.36 -3.00 -8.33; Cu 0.03 -3.83 -8.34; Cu 3.84 -0.51 -8.33; Cu -3.32 1.97 -8.33; Cu 6.71 0.02 -6.29; Cu -1.42 3.63 -8.33; Cu 3.37 1.97 -8.33; Cu -1.44 3.78 8.32; Cu 2.86 2.93 8.31; Cu 9.08 0.48 2.10; Cu -4.31 0.45 8.31; Cu 4.30 -1.21 8.32; Cu 0.95 4.59 8.31; Cu 1.43 -4.51 8.30; Cu -3.83 2.93 8.31; Cu 4.77 1.28 8.30; Cu -4.78 -2.03 8.31; Cu -4.76 -2.17 -8.33; Cu 2.41 -4.65 -8.33; Cu -5.24 0.31 -8.32; Cu 4.33 -3.00 -8.33; Cu 7.63 0.73 6.25; Cu 5.76 1.15 -8.33; Cu -8.13 -0.09 6.25; Cu -0.49 0.98 10.37; Cu -9.56 0.21 4.18; Cu -1.42 -0.21 -10.38; Cu 6.23 -1.34 -8.34; Cu 0.96 -1.06 -10.40; Cu 0.50 1.43 -10.39; Cu 1.43 -0.66 10.38; Cu -0.96 -1.50 10.39; Cu -6.22 2.11 8.31; Cu 6.68 -0.38 8.32; Cu -6.70 -0.38 8.31; Cu 1.89 1.83 10.38; Cu -2.88 0.17 10.37; Cu 2.88 0.60 -10.38; Cu -0.93 -2.72 -10.40; Cu -1.89 2.27 -10.40; Cu 0.96 -3.13 10.36; Cu 0.00 3.49 10.39; Cu -2.38 2.66 10.37; Cu 3.81 0.17 10.37; Cu -3.31 -1.89 -10.38; Cu -7.15 -1.34 -8.33; Cu -3.81 0.60 -10.38; Cu 3.38 -1.89 -10.38; Cu 1.46 -3.52 -10.40; Cu 9.10 -0.81 -6.27; Cu 0.03 3.91 -10.38; Cu 2.42 3.08 -10.40; Cu 3.35 -2.31 10.39; Cu -3.35 -2.30 10.39; Cu 7.15 2.10 8.32; Cu -1.46 -3.97 10.38; Cu 2.39 4.29 10.38; Cu 4.31 2.66 10.36; Cu -4.80 1.83 10.38; Cu -0.47 -5.20 -10.38; Cu -2.85 -4.37 -10.39; Cu 5.27 -0.21 -10.38; Cu -5.26 -0.66 10.37; Cu 8.14 0.31 -8.33; Cu -1.92 5.14 10.38; Cu -5.73 -1.06 -10.39; Cu 5.74 -1.50 10.39; Cu 0.46 5.97 10.36; Cu 6.20 0.98 10.37; Cu -5.23 -3.52 -10.40; Cu -6.19 1.43 -10.39; Cu 5.76 -2.72 -10.40; Cu 9.07 0.46 8.31; Cu 0.00 0.09 -12.47; Cu -1.50 -0.15 12.41; Cu 0.93 0.69 12.46; Cu 0.52 -1.77 12.46; Cu -7.18 0.98 10.36; Cu -1.84 -1.54 -12.42; Cu 2.41 -0.83 -12.40; Cu -0.91 2.32 12.41; Cu -9.53 -0.52 -8.32; Cu -2.43 0.93 -12.42; Cu 1.90 1.69 -12.46; Cu -0.41 2.54 -12.47; Cu 0.50 -2.43 -12.49; Cu 2.84 -0.91 12.45; Cu -1.92 -2.59 12.48; Cu -3.34 1.60 12.39; Cu 3.35 1.61 12.39; Cu 7.65 -1.06 -10.40; Cu 1.43 3.20 12.48; Cu -3.85 -0.91 12.45; Cu 0.00 -4.19 12.39; Cu 2.44 -3.47 12.41; Cu -4.28 -0.83 -12.40; Cu 4.26 0.93 -12.42; Cu -8.11 -0.21 -10.38; Cu -1.44 -4.10 -12.46; Cu 2.93 -3.25 -12.47; Cu -2.85 3.37 -12.49; Cu 0.91 -4.86 -12.42; Cu -0.51 4.88 12.45; Cu -2.83 4.03 12.46; Cu 4.85 -1.54 -12.42; Cu -3.76 -3.25 -12.47; Cu 5.19 -0.15 12.41; Cu -4.78 1.69 -12.46; Cu 3.86 4.03 12.46; Cu -5.75 0.69 12.46; Cu 1.85 5.64 12.41; Cu 5.78 2.32 12.41; Cu -5.26 3.20 12.48; Cu -6.19 -2.43 -12.49; Cu -6.69 0.08 -12.47; Cu 6.69 0.08 -12.47; Cu 7.62 0.69 12.46; Cu -8.53 -1.54 -12.42; Cu 9.10 -0.83 -12.40"}, "run_times": ["relaxations with the learned potential PET-MAD, which propose the guest's sites, 3 runs (108 to 273 atoms): 131 to 602 s each on 16 vCPUs (AMD EPYC, Intel Xeon).", "r²SCAN relaxation, 4 runs (108 to 109 atoms): 86 to 332 s each on 8 vCPUs (AMD EPYC).", "r²SCAN single point, with a search for lower electronic states, in the DFT code, 2 runs (108 atoms): 354 to 361 s each on 16 vCPUs (AMD EPYC).", "PBEsol stresses of the perfect crystal, for its lattice, in the DFT code (1 atoms): 4 s on 16 vCPUs (AMD EPYC).", "PBEsol single point, with a search for lower electronic states, in the DFT code, 2 runs (108 atoms): 314 to 319 s each on 8 vCPUs (AMD EPYC).", "RPBE stresses of the perfect crystal, for its lattice, in the DFT code (1 atoms): 5 s on 16 vCPUs (AMD EPYC).", "RPBE single point, with a search for lower electronic states, in the DFT code, 2 runs (108 atoms): 337 to 466 s each on 8 vCPUs (AMD EPYC).", "r²SCAN relaxation, 11 runs (273 atoms): 148 to 464 s each on 32 vCPUs (AMD EPYC, Intel Xeon).", "r²SCAN relaxation, 7 runs (273 to 274 atoms): 17 to 31 s each on one H100.", "r²SCAN single point, with a search for lower electronic states, in the DFT code (273 atoms): 1,447 s on 32 vCPUs (Intel Xeon).", "r²SCAN single point, with a search for lower electronic states, in the DFT code, 8 runs (273 atoms): 85 to 122 s each on one H100.", "PBEsol single point, with a search for lower electronic states, in the DFT code, 2 runs (273 atoms): 47 to 55 s each on one H100.", "PBEsol single point, with a search for lower electronic states, in the DFT code, 2 runs (273 atoms): 43 to 69 s each on one H200.", "RPBE single point, with a search for lower electronic states, in the DFT code, 2 runs (273 atoms): 56 to 58 s each on one H100.", "RPBE single point, with a search for lower electronic states, in the DFT code, 2 runs (273 atoms): 49 to 71 s each on one H200.", "r²SCAN relaxation (273 atoms): 20 s on one H200.", "r²SCAN single point, with a search for lower electronic states, in the DFT code (273 atoms): 140 s on one H200."]}